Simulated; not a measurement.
{"formula": "Y4AlSi4", "space_group": "C2/m", "property": "plasma frequency and Fermi velocity", "method": {"name": "r²SCAN", "program": "The DFT code and BoltzTraP2 26.3.1", "known_error": "In our tests on 28 metals, its plasma frequencies missed the measured ones by 13% in the median and were mostly too high, most of all in the magnets Fe and FeSn, at 1.7 and 2.6 times the measured."}, "notes": ["BoltzTraP2 interpolated the bands from 2286 irreducible k-points. The sums over the Fermi surface are at 300 K, without spin–orbit coupling. The plasma frequency is Drude's, unscreened. All electrons are taken to have one mean free path λ, which isn't calculated. Correlations that make electrons heavier are left out."], "values": {"plasma_frequency_eV": 2.78, "rms_fermi_velocity_1e5_m_per_s": 3.74, "resistivity_times_mean_free_path_1e-16_ohm_m2": 25.9, "lowest_plasma_frequency_eV": 2.48, "highest_plasma_frequency_eV": 3.25, "resistivity_times_mean_free_path_along_best_axis_1e-16_ohm_m2": 19.3, "resistivity_times_mean_free_path_along_worst_axis_1e-16_ohm_m2": 32.0}, "structure": {"cell": {"a": 10.512, "b": 4.156, "c": 9.198, "beta": 109.98}, "sites": [["Y", "4i", 0.1072, 0, 0.3834], ["Y", "4i", 0.2487, 0, 0.842], ["Al", "2a", 0, 0, 0], ["Si", "4i", 0.3912, 0, 0.388], ["Si", "4i", 0.4597, 0, 0.1601]], "relaxed_in": "r²SCAN", "starting_structure": "a guess, made by putting other elements into another crystal's structure, and relaxing or resizing it with learned potentials"}, "ground_state": {"method": "r²SCAN", "program": "dft", "energy_above_hull_meV_per_atom": 6, "magnetic_order": "none"}, "notes_on_the_results": {"notes": ["The plasma frequency is 3.25 eV at 3° from c, 2.55 at 3° from the normal to the bc plane and 2.48 along b, with a root mean square of 2.78. On their own k-mesh, these sums have 0.44 states per eV and atom at the Fermi level.", "The resistivity times λ is 19.3 × 10⁻¹⁶ Ω m² at 2° from c, 30.3 at 2° from the normal to the bc plane and 32.0 along b, with a harmonic mean of 25.9."]}, "run_times": {"this_property": ["r²SCAN single point with band energies, 7 runs (9 atoms, 240 k-points): from 8 s (bands at 111 k-points) to 31 s (bands at 2,286 k-points) on 16 vCPUs (AMD EPYC), summing to 1.8 min.", "BoltzTraP2, band interpolation and Boltzmann transport, 4 runs (9 atoms, 4 bands): from 4 s (111 irreducible k-points) to 26 s (2,286 irreducible k-points) on 4 vCPUs (AMD EPYC), summing to 39 s.", "Together these used 32 vCPU-minutes."]}}